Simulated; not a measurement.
{"reaction": "Pt(CH3)2(cod) + SiH4 → Pt(SiH3)(CH3)(cod) + CH4", "what": "Silylation in the gas: the SiH3 of SiH4 takes the place of CH3 on Pt, and that leaves with its H.", "abbreviations": {"cod": "1,5-cyclooctadiene, C8H12"}, "about": "One reaction of two uncharged molecules in the gas. The first is a precursor for atomic layer or chemical vapour deposition, a fragment of one or the product of its earlier exchanges, and the other a co-reactant, etchant, by-product or radical that it may meet. Such reactions run where doses overlap, and are only analogues of those on a surface. The reaction was listed by rule, so the same pair may react faster in another way, and its molecules may never have been made. Each is taken as a monomer, though some, such as BH3 and many of Al's, dimerise. Formulas show which atoms are joined, and no multiple bonds.", "method": {"program": "PySCF 2.15.1, in Gaussian basis sets with density fitting. Elements beyond Kr have scalar-relativistic core potentials, and lighter ones no relativity.", "search": "The learned potential OrbMol-v2 searched each molecule's shapes, conformers and spins. It sought the path from random guesses with the bonds half made, and by drawing the free molecules together, and followed each saddle down on both sides. Isomers of one complex are taken to interconvert freely.", "structures": "The lowest few forms of each molecule and the lowest path's saddles were relaxed in ωB97X-D3(BJ), in def2-TZVP with def2-SVP on C and H. So were that path's intermediates, and the reactants' complex and the deepest one where the potential binds them by over 34 kJ/mol, in one whole spin. That functional also gave the harmonic vibrations (by finite differences), the dipoles, the Mayer bond orders and the Hirshfeld charges, whose free atoms are spherical, spin-restricted Hartree–Fock ones.", "energies": "Single points on those structures in def2-TZVPD, with no counterpoise correction. ωB97M-V is the main method, and each molecule has the spin that is lowest in it. Open shells are unrestricted, and so is a singlet saddle, pair's complex or molecule with a partly filled d shell, where ωB97X-D3(BJ) finds that lower. Those states were tested for stability only in that functional, from which the others start. The d⁰ molecules of Cr, Ru and Os were tested too, unless a doubt says otherwise, but are taken as open shells only where all four functionals prefer that by 8 kJ/mol or more, since exact exchange favours it. Other singlet molecules are restricted and untested. r²SCAN has no exact exchange, and usually puts barriers too low. Spin–orbit coupling is left out, but for the levels of free O, OH and halogen atoms, which are from separate first-order PBE0 runs in our DFT code.", "thermal_terms": "Ideal gases at 1 bar, of rigid rotors with unscaled harmonic vibrations, each in one conformer. The entropy of modes under about 100 cm⁻¹ is damped by Grimme's formula. All the methods share these terms.", "rates": "Transition-state theory from the free reactants over each saddle, with Eckart's tunnelling. That is in series with their meeting, as hard spheres 5 Å across, and with the products' parting, by detailed balance with such a meeting (or for a single product, with its falling apart at kT/h). They're forward rates, in the limit of high pressure, with any complex in a steady state. An error of 10 kJ/mol changes one eightfold at 300 °C. The shared entropies' error can be tenfold too, and isn't in the spread."}, "known_errors": ["Against measurements on small molecules, ωB97M-V missed three of our five marks. Its reaction enthalpies are off by 7 kJ/mol on average (8%) in 27 cases with no transition metal, which passed, and by 20 (24%) in 14 with one, which missed. Its 16 rates of abstraction are off threefold on average, which passed. Its 12 other rates are off twentyfold, and their changes between like cases by 106%, which missed. The worst are its only two of transition metals: Ti(NMe2)4 with NH3 is ten million times too slow, for no known reason, and Fe(CO)4 with H2, which changes spin, 20,000 times too fast. Its 20 activation energies are off by 7 kJ/mol (42%), which missed. In that order CCSD(T), which lacks that Ti case, is off by 6%, 16%, elevenfold, eightfold and 21%. Four more cases have no calculated rate. Nearly all the rates are of silanes and germanes, and none is of Mo, W, Ru, Rh or Ir, nor of an exchange between centres, a silylation, an addition to an oxo or a transfer of O.", "In 47 random cases with a rate, most of them small, a separate search from other random starts gave one over ten times higher in 1 (2%), by 300,000 times, and over ten times lower in 2.", "DFT refines only the potential's lowest saddle for a stage, unless that fails. "], "molecules": {"Pt(CH3)2(cod)": {"spin": "singlet", "reacting_bonds": ["Pt–C 2.06 Å, order 0.93"], "charges_e": ["Pt +0.36"], "dipole_D": 3.82, "symmetry_number": 2}, "SiH4": {"spin": "singlet", "reacting_bonds": ["H–Si 1.48 Å, order 0.96"], "dipole_D": 0.0, "symmetry_number": 12}, "Pt(SiH3)(CH3)(cod)": {"spin": "singlet", "reacting_bonds": ["Pt–Si 2.31 Å, order 0.96"], "charges_e": ["Pt +0.25"], "dipole_D": 5.36, "symmetry_number": 1}, "CH4": {"spin": "singlet", "reacting_bonds": ["H–C 1.10 Å, order 1.00"], "dipole_D": 0.0, "symmetry_number": 12}}, "reaction_enthalpy_at_298_K_kJ_mol": {"ωB97M-V": -96.6, "PW6B95-D3(BJ)": -100.0, "PBE0-D3(BJ)": -98.5, "r²SCAN-D4": -93.9, "range": "6.1 kJ/mol, 6% of their mean size", "signs": "agree"}, "of_which_zero_point_kJ_mol": 4.5, "reaction_entropy_at_298_K_J_mol_K": 9.5, "ωB97M-V_reaction_free_energy_at_1_bar_kJ_mol": {"100 °C": -99.8, "200 °C": -100.3, "300 °C": -100.7, "400 °C": -101.0}, "paths": [{"whole_spin": "singlet", "tries": 176, "path": "The lowest found. A lower one may exist.", "stages": [{"saddle_between": "the reactants' complex and an intermediate that of the reacting bonds has only the old Pt–C and the new Pt–Si, by descents on the potential, whose saddle is like this one", "imaginary_mode_cm-1": "120i", "enthalpy_over_the_free_reactants_at_298_K_kJ_mol": {"ωB97M-V": 57.5, "PW6B95-D3(BJ)": 60.0, "PBE0-D3(BJ)": 51.2, "r²SCAN-D4": 56.7, "range": "8.8 kJ/mol, 16% of their mean size", "signs": "agree"}, "of_which_zero_point_kJ_mol": 9.9, "entropy_at_298_K_J_mol_K": -160.1, "parting": ["Pt–C 2.15 Å, order 0.88", "H–Si 1.57 Å, order 0.72"], "forming": ["Pt–Si 2.68 Å, order 0.34", "H–C 2.56 Å, order 0.00"], "other_bonds_between_the_two": ["Pt–H 1.84 Å, order 0.24"], "charge_on_the_first_reactants_atoms_e": 0.05, "structure_Å": "Pt 0.00 0.00 0.00; C 0.03 -0.08 -2.07; H 0.29 -1.10 -2.41; H 0.78 0.62 -2.47; H -0.95 0.18 -2.49; C -1.38 -1.63 -0.23; H -2.15 -1.63 0.56; H -1.90 -1.59 -1.20; H -0.84 -2.59 -0.17; C 0.17 0.44 2.26; H -0.81 0.84 2.53; C 0.23 -0.93 2.06; H -0.68 -1.50 2.22; C 1.50 -1.75 1.97; H 1.85 -2.00 2.99; H 1.23 -2.70 1.49; C 2.62 -1.09 1.16; H 3.30 -1.87 0.78; H 3.24 -0.44 1.80; C 2.09 -0.28 -0.03; H 2.38 -0.67 -1.01; C 1.84 1.13 0.05; H 1.97 1.70 -0.88; C 2.03 1.95 1.32; H 1.60 2.94 1.14; H 3.11 2.12 1.51; C 1.37 1.32 2.56; H 1.04 2.13 3.24; H 2.10 0.73 3.13; Si -1.16 2.40 -0.24; H -2.52 2.91 -0.57; H -0.76 3.07 1.02; H -1.59 0.92 -0.02; H -0.29 2.80 -1.37"}, {"imaginary_mode_cm-1": "938i", "enthalpy_over_the_free_reactants_at_298_K_kJ_mol": {"ωB97M-V": 69.9, "PW6B95-D3(BJ)": 78.9, "PBE0-D3(BJ)": 62.1, "r²SCAN-D4": 68.5, "range": "16.8 kJ/mol, 24% of their mean size", "signs": "agree"}, "of_which_zero_point_kJ_mol": 8.4, "entropy_at_298_K_J_mol_K": -153.2, "parting": ["Pt–C 2.26 Å, order 0.52", "H–Si 2.84 Å, order 0.04"], "forming": ["Pt–Si 2.38 Å, order 0.80", "H–C 1.56 Å, order 0.40"], "other_bonds_between_the_two": ["Pt–H 1.60 Å, order 0.58", "C–Si 2.81 Å, order 0.13", "C–Si 3.01 Å, order 0.12"], "charge_on_the_first_reactants_atoms_e": 0.19, "structure_Å": "Pt 0.00 0.00 0.00; C 1.49 0.99 -1.08; H 2.20 1.54 -0.44; H 1.07 1.70 -1.80; H 2.06 0.23 -1.63; C -0.67 -0.77 -2.02; H 0.00 -1.64 -2.07; H -1.71 -1.13 -2.10; H -0.45 -0.11 -2.87; C 1.47 -0.72 1.46; H 2.32 -0.03 1.41; C 1.38 -1.68 0.44; H 2.16 -1.67 -0.32; C 0.59 -2.98 0.52; H 1.18 -3.76 1.04; H 0.45 -3.34 -0.51; C -0.79 -2.81 1.18; H -0.72 -2.96 2.26; H -1.46 -3.61 0.82; C -1.45 -1.47 0.89; H -2.30 -1.49 0.20; C -1.38 -0.37 1.76; H -2.19 0.36 1.71; C -0.54 -0.33 3.02; H -1.08 -0.85 3.83; H -0.47 0.73 3.33; C 0.87 -0.90 2.86; H 0.89 -1.97 3.12; H 1.54 -0.41 3.59; Si -0.10 2.21 0.89; H -1.05 0.45 -1.12; H -0.05 3.28 -0.14; H 1.07 2.47 1.79; H -1.30 2.54 1.73"}], "lowest_complexes_found": [{"what": "an intermediate that of the reacting bonds has only the old Pt–C and the new Pt–Si", "enthalpy_over_the_free_reactants_at_298_K_kJ_mol": {"ωB97M-V": 5.4, "PW6B95-D3(BJ)": 17.8, "PBE0-D3(BJ)": 9.1, "r²SCAN-D4": 9.7, "range": "12.4 kJ/mol, 118% of their mean size", "signs": "agree"}, "entropy_at_298_K_J_mol_K": -147.8, "parting": ["Pt–C 2.08 Å, order 0.92", "H–Si 2.69 Å, order 0.06"], "forming": ["Pt–Si 2.30 Å, order 0.94", "H–C 2.46 Å, order 0.03"], "other_bonds_between_the_two": ["Pt–H 1.61 Å, order 0.73"], "charge_on_the_first_reactants_atoms_e": 0.18}]}], "rates": {"°C": [100, 200, 300, 400], "log10_rate_constant_cm3_per_molecule_and_s": {"ωB97M-V": [-24.0, -21.9, -20.5, -19.5], "PW6B95-D3(BJ)": [-25.2, -22.8, -21.2, -20.1], "PBE0-D3(BJ)": [-22.9, -21.1, -19.8, -18.9], "r²SCAN-D4": [-23.8, -21.8, -20.4, -19.4], "range": [2.3, 1.7, 1.4, 1.2]}, "ωB97M-V_log10_chance_per_collision": [-14.6, -12.6, -11.2, -10.2], "ωB97M-V_limited_at_300_°C_by": "a saddle", "ωB97M-V_tunnelling_factor_at_the_highest_saddle": [1.8, 1.4, 1.3, 1.2]}, "run_times": ["search over shapes, conformers and spins, with the learned potential OrbMol-v2, 2 runs (29 atoms): 125 to 180 s each on 16 vCPUs (AMD EPYC).", "ωB97X-D3(BJ) relaxations and vibrations, and single points in four functionals, in PySCF (29 atoms): 2,460 s on 8 vCPUs (AMD EPYC).", "search over shapes, conformers and spins, with the learned potential OrbMol-v2, 2 runs (5 atoms): 9 to 13 s each on 4 vCPUs (Intel Xeon).", "ωB97X-D3(BJ) relaxations and vibrations, and single points in four functionals, in PySCF, 2 runs (5 atoms): 15 to 24 s each on 4 vCPUs (AMD EPYC).", "ωB97X-D3(BJ) relaxations and vibrations, and single points in four functionals, in PySCF (29 atoms): 2,421 s on 16 vCPUs (AMD EPYC).", "search for a reaction's path, with the learned potential OrbMol-v2, 2 runs (34 atoms): 1,549 to 2,158 s each on 16 vCPUs (AMD EPYC, Intel Xeon).", "ωB97X-D3(BJ) saddle search and vibrations, and single points in four functionals, in PySCF, 2 runs (34 atoms): 3,240 to 4,722 s each on 16 vCPUs (AMD EPYC, Intel Xeon).", "ωB97X-D3(BJ) relaxation of a complex, its vibrations, and single points in four functionals, in PySCF (34 atoms): 4,521 s on 16 vCPUs (Intel Xeon)."]}